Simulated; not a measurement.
{"formula": "SrAu4", "space_group": "I4/mmm", "property": "Bader charges", "method": {"name": "r²SCAN, with Bader's analysis of the density", "program": "our DFT code", "known_error": "In our tests on over 100 crystals, our DFT code's and VASP's mean charges of an element differed by 0.01 e in the median, and by about 0.3 e at most, in perchlorates, where our DFT code's match a calculation with all the electrons."}, "notes": ["A Bader charge is not an oxidation state: in a salt it's usually smaller, and in an alloy it also counts how the atoms share the space.", "Our own script averages the atoms' charges, and gives any maximum of the density on a bond between two like atoms of a non-metal or metalloid to those atoms.", "Electrons between the atoms, as in an electride, count as an atom's unless the density has a maximum there.", "The values leave out spin–orbit coupling."], "structure": {"cell": {"a": 6.571, "c": 5.081}, "sites": [["Sr", "2a", 0, 0, 0], ["Au", "8j", 0.2011, 0.5, 0]], "relaxed_in": "r²SCAN", "starting_structure": "a guess, made by putting other elements into another crystal's structure, and relaxing or resizing it with learned potentials"}, "values": {"mean_charges_e": {"Sr": 1.48, "Au": -0.37}, "mean_basin_volumes_Å3": {"Sr": 17.4, "Au": 23.1}}, "ground_state": {"method": "r²SCAN", "program": "our DFT code", "energy_above_hull_meV_per_atom": 61, "magnetic_order": "none"}, "run_times": {"this_property": ["Our DFT code, r²SCAN single point with Bader charges (5 atoms, 768 k-points): 15 s on 4 vCPUs (Intel Xeon)."]}}